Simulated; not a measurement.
{"formula": "K3OsN3", "space_group": "Cmcm", "property": "orbital make-up of the electronic states", "method": {"name": "r²SCAN, with Löwdin's projections of the states", "program": "our DFT code", "known_error": "In our tests on 61 crystals, our DFT code and VASP agreed within 0.05 eV on a centre and 1 point on a share nine times in ten, but another choice of orbitals often changes a share by 10 to 60% of itself, and typically moves a centre by 0.1 eV, or by 0.3 for an early metal's d and 0.7 for a metal's p."}, "notes": ["Our DFT code projects the states on free atoms' orbitals, made orthogonal by Löwdin's method, and our own script averages over energy, so counts and shares are approximate.", "A shell's centre is the mean energy of the middle 80% of its filled states, over all its element's atoms, and its marks are the means around their 10% and 90% points. Its count includes its share of the bonds, so a formally empty shell has one too.", "What a shell has below the lowest energy that is counted, as in the 2s bands of N, O and F, is left out, so its count can be short.", "Energies are from the valence-band top, and states are counted down to −12 eV, or −17 for K 3p. A shell may have gaps between its marks, so its centre is a mean and needn't be a level. Weight in a distant band can pull a mark far out, and the centre too.", "The shares of the highest filled and the lowest empty state are means over any states that are degenerate with them. Those within 0.3 eV can differ, since a flatter band nearby can outweigh that state.", "The rest of the states lies in shells that aren't named, such as most elements' outer s, or in no orbital, as between the atoms. Most metals' empty p shells aren't projected on, so their neighbours' counts and shares take in part of that weight.", "These states are calculated without spin–orbit coupling, which would split Os 5d.", "The remaining notes are on the crystal's structure and ground state.", "The gap in r²SCAN is typically 20 to 30% too narrow, by our tests."], "structure": {"cell": {"a": 9.229, "b": 11.442, "c": 5.748}, "sites": [["K", "4c", 0, 0.1068, 0.25], ["K", "8g", 0.1983, 0.3864, 0.25], ["Os", "4c", 0, 0.7071, 0.25], ["N", "4c", 0, 0.8611, 0.25], ["N", "8g", 0.1669, 0.6333, 0.25]], "relaxed_in": "r²SCAN", "starting_structure": "a guess, made by putting other elements into another crystal's structure, and relaxing or resizing it with learned potentials"}, "values": {"filled_shells": {"K 3p": {"electrons_per_atom": 6.0, "centre_eV": -13.09, "lower_mark_eV": -13.6, "upper_mark_eV": -12.6}, "Os 5d": {"electrons_per_atom": 5.4, "centre_eV": -3.38, "lower_mark_eV": -4.3, "upper_mark_eV": -0.9}, "N 2p": {"electrons_per_atom": 4.1, "centre_eV": -1.8, "lower_mark_eV": -4.1, "upper_mark_eV": -0.2}}, "shares_within_0.3_eV_of_the_valence_band_top_percent": {"N 2p": 97, "the rest": 3}, "shares_within_0.3_eV_of_the_conduction_band_bottom_percent": {"N 2p": 49, "Os 5d": 40, "the rest": 10}, "shares_of_the_highest_filled_state_percent": {"N 2p": 98, "the rest": 2}, "shares_of_the_lowest_empty_state_percent": {"N 2p": 45, "Os 5d": 42, "the rest": 13}}, "ground_state": {"method": "r²SCAN", "program": "our DFT code", "energy_above_hull_meV_per_atom": 0, "magnetic_order": "none"}, "notes_on_the_results": {"notes": ["The highest energy at which K 3p holds most of the states is −12.33 eV, and the next band begins 7.85 eV above that."]}, "run_times": {"this_property": ["Our DFT code, r²SCAN single point with density of states (14 atoms, 80 k-points, 640-point k-mesh for the density of states): 29 s on 16 vCPUs (Intel Xeon)."]}}